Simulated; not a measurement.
{"material": "P6₃/mmc PtSn(10-10) on R-3m MgAl₂Se₄(0001)", "family": "metals on semiconductors and insulators", "design": {"substrate": "MgAl2Se4", "film": "PtSn", "fit": 1}, "method": "One abrupt interface between two stoichiometric slabs in vacuum, at 0 K, with the film strained to the substrate. Indices are on the axes of each space group's standard setting. Each crystal was relaxed beforehand in r²SCAN+rVV10 in VASP. The learned potential PET-MAD ranked its faces and endings, and with D3 chose the arrangement, and but for magnetic metals and some other magnets set the film's thinning and inner displacements and each slab's far face, which DFT holds as they are. r²SCAN+rVV10 in our DFT code (PAW, 480 eV, dipole correction) relaxed up to 6 Å on each side of the interface, and the same atoms of each slab alone, for up to three pairs of endings. The values are those of the pair with the highest work of separation less the cost of its two cuts, which is the potential's less what the bare slabs gain in DFT. Band edges are those of the unstrained bulk crystals in HSE06, plus any spin–orbit shift from r²SCAN in VASP, lined up by the atoms' potentials in each slab's middle, and followed to the interface along any field there.", "check_against_measurements": {"summary": "The barriers were compared with published measurements on 249 pairs, whatever face was measured and with a pair's two barriers related by its measured gap, and were 0.45 eV off for electrons and 0.53 for holes (root mean square), with the largest misses on wide gaps. Their differences between two substrates under one metal beat predicting none, though for electrons only narrowly without the gaps of over 5 eV, but those between two metals on one substrate didn't: they were 0.44 eV off against 0.38, though 70% of those measured at 0.2 eV or more had the right sign. The works were compared with those of 62 pairs, mostly from liquid drops on ceramics or glass and then raised by 28% (the median by which the solid metals' calculated surface energies exceed their liquids' measured surface tensions), and were 0.76 J/m² too high on average, most of all on nitrides, SiC and diamond, and their differences were worse than predicting none (1.04 against 0.54 J/m²). The dipole is unchecked. Where two metals' barriers were calculated to differ by 0.65 eV or more, the measured difference was typically a third of that, so a ranking of metals is the calculation's, and may not hold in real contacts. The 25 electron barriers that were calculated at 0.6 eV or less, with 1.5 eV or more for holes, were 0.5 eV too low on average. About a fifth of the library was added after this comparison: most of its magnets, ordered alloys and semimetals, every crystal of over 24 atoms, and those with Pr, Nd or a noble gas. Eleven electron barriers with those metals, seven of them Cr's, were then 0.77 eV off, or 0.43 without Cr on BN, which was 2.2 eV too low. Three more were stopped unfinished.", "properties": {"electron barrier": {"bar": "missed, with an error in a change of substrate of 0.63 eV, against a bar of 0.40 and 1.31 for predicting no change", "least_change_taken_as_resolved": "0.65 eV"}, "hole barrier": {"bar": "missed, with an error in a change of substrate of 0.80 eV, against a bar of 0.40 and 1.71 for predicting no change", "least_change_taken_as_resolved": "0.8 eV"}}, "failed": {"a barrier's change between two metals on one substrate": "an error of 0.44 eV, against a bar of 0.40 and 0.38 for predicting no change", "work of separation": "an error in a change of 1.04 J/m², against a bar of 0.45 and 0.54 for predicting no change"}}, "known_limit": "Against measurements of liquid metals on crystals with a gap, this method's works of separation did worse than predicting no change. They are those of ideal, clean faces, and can be many times the measured ones, above all on diamond, SiC and nitrides. Our DFT code often warns that a k-mesh, which is shifted off Γ, lacks the crystal's symmetry. For 107 bulk crystals with that warning, the HSE06 gaps were within 0.1 eV of VASP's. Its effect on the slabs is untested.", "warnings": ["Nothing tests how far the two crystals would react in time, or whether this interface could be grown. Other faces, endings or oxygen contents can give very different values."], "substrate": {"formula": "MgAl2Se4", "space_group": "R-3m", "lattice_lengths_A": [3.874, 3.874, 38.571], "face": "(0001)", "cells_in_the_ending": 1, "outer_planes_before_relaxing": "Se, Al at 1.1 Å", "on_the_relaxed_bare_face": "each element's outermost atom lies at a depth of 0.0 Å for Se, 1.1 Å for Al and 4.8 Å for Mg", "hse06_gap_eV": 1.96, "r2scan_rvv10_gap_without_spin_orbit_coupling_eV": 1.75, "spin_orbit_coupling_included": true, "bare_ionisation_energy_eV": 5.38, "bare_electron_affinity_eV": 3.42}, "film": {"formula": "PtSn", "space_group": "P6_3/mmc", "lattice_lengths_A": [4.128, 4.128, 5.466], "face": "(10-10)", "cells_in_the_ending": 1, "outer_planes_before_relaxing": "Sn, Pt₂ at 1.2 Å, Sn at 2.4 Å", "on_the_relaxed_bare_face": "each element's outermost atom lies at a depth of 0.0 Å for Sn and 1.1 Å for Pt", "note": "The lattice lengths are the unstrained crystal's, and the bare levels the strained film's.", "bare_work_function_eV": 4.52}, "fit": "4 cells of PtSn(10-10) on 7 of MgAl₂Se₄(0001), with [1-21-3] along [10-10], in 91.0 Å² and 162 atoms; the film is strained by +3.2% and −2.3% in the plane and −0.5% along its normal", "values": {"electron_barrier_eV": 0.65, "hole_barrier_eV": 1.31, "work_of_separation_J_per_m2": 0.26, "shortest_distance_across_A": 3.34, "interface_dipole_eV": 0.44}, "standard_errors": {}, "definitions": {"electron_barrier_eV": "The substrate's conduction edge less the Fermi level.", "hole_barrier_eV": "The Fermi level less the substrate's valence edge.", "work_of_separation_J_per_m2": "The energy to part the interface into two relaxed slabs, with the film still strained.", "shortest_distance_across_A": "The shortest distance between an atom of the substrate and one of the film.", "interface_dipole_eV": "How far joining raises the film's levels against the substrate's, from where a common vacuum level puts them."}, "search": ["the learned potential PET-MAD, with D3's dispersion, relaxed 32 placings, and has a work of separation of 0.32 J/m² for this one", "MgAl₂Se₄ ends, before relaxing and in one cell of its face, in Se, Al at 1.1 Å", "PtSn ends, before relaxing and in one cell of its face, in Sn, Pt₂ at 1.2 Å, Sn at 2.4 Å"], "other_endings": [], "bonding": "shortest distance across 3.34 Å (Sn–Se, the film's atom first); contacts within 1.17 times their covalent radii and 0.7 Å of both atoms' shortest: none", "structure": {"cell_A": [[0.0, 6.71, 0.0], [-13.56, -3.355, 0.0], [0.0, 0.0, 51.2]], "symbols": "Se Al Se Mg Se Al Se Se Al Se Mg Se Al Se Se Al Se Mg Se Al Se Se Al Se Mg Se Al Se Se Al Se Mg Se Al Se Se Al Se Mg Se Al Se Se Al Se Mg Se Al Se Se Al Se Mg Se Al Se Se Al Se Mg Se Al Se Se Al Se Mg Se Al Se Se Al Se Mg Se Al Se Se Al Se Mg Se Al Se Se Al Se Mg Se Al Se Se Al Se Mg Se Al Se Sn Pt Pt Sn Sn Pt Pt Sn Sn Pt Pt Sn Sn Pt Pt Sn Sn Pt Pt Sn Sn Pt Pt Sn Sn Pt Pt Sn Sn Pt Pt Sn Sn Pt Pt Sn Sn Pt Pt Sn Sn Pt Pt Sn Sn Pt Pt Sn Sn Pt Pt Sn Sn Pt Pt Sn Sn Pt Pt Sn Sn Pt Pt Sn", "substrate_atoms": 98, "positions_from_the_learned_potential_A": [[-9.68, 1.1, 6.53], [-11.62, 2.22, 7.59], [-11.62, 2.24, 9.88], [-9.69, 1.12, 11.31], [-9.69, 3.36, 12.74], [-11.62, 0.0, 15.03], [-9.69, 1.12, 16.08], [-9.69, 3.36, 19.4], [-9.69, 1.12, 20.45], [-9.69, 1.12, 22.74], [-11.62, -0.0, 24.17], [-11.62, 2.23, 25.62], [-11.63, 2.23, 27.9], [-11.63, -0.0, 28.99], [-5.81, 1.1, 6.53], [-7.75, 2.22, 7.59], [-7.75, 2.24, 9.88], [-5.81, 1.12, 11.31], [-5.81, 3.36, 12.74], [-7.75, 0.0, 15.03], [-5.81, 1.12, 16.08], [-5.81, 3.36, 19.4], [-5.81, 1.12, 20.45], [-5.81, 1.12, 22.74], [-7.75, -0.0, 24.17], [-7.75, 2.24, 25.6], [-7.75, 2.27, 27.88], [-7.75, 0.01, 28.9], [-7.74, 4.46, 6.53], [-9.68, -1.13, 7.59], [-9.68, -1.12, 9.88], [-7.75, 4.47, 11.31], [-7.75, -0.0, 12.74], [-9.69, 3.36, 15.03], [-7.75, 4.47, 16.08], [-7.75, -0.0, 19.4], [-7.75, 4.47, 20.45], [-7.75, 4.47, 22.74], [-9.69, 3.36, 24.17], [-9.69, -1.12, 25.61], [-9.72, -1.12, 27.89], [-9.68, 3.35, 28.96], [-1.93, 1.1, 6.53], [-3.87, 2.22, 7.59], [-3.87, 2.24, 9.88], [-1.94, 1.12, 11.31], [-1.94, 3.36, 12.74], [-3.87, 0.0, 15.03], [-1.94, 1.12, 16.08], [-1.94, 3.36, 19.4], [-1.94, 1.12, 20.45], [-1.94, 1.12, 22.74], [-3.87, -0.0, 24.17], [-3.88, 2.23, 25.61], [-3.86, 2.23, 27.89], [-3.87, 0.0, 28.98], [-3.87, 4.46, 6.53], [-5.81, -1.13, 7.59], [-5.81, -1.12, 9.88], [-3.87, 4.47, 11.31], [-3.87, -0.0, 12.74], [-5.81, 3.36, 15.03], [-3.87, 4.47, 16.08], [-3.87, -0.0, 19.4], [-3.87, 4.47, 20.45], [-3.87, 4.47, 22.74], [-5.81, 3.36, 24.17], [-5.81, -1.12, 25.61], [-5.78, -1.12, 27.89], [-5.81, 3.35, 28.94], [-11.62, -2.25, 6.53], [-13.56, -1.13, 7.59], [-13.56, -1.12, 9.88], [-11.62, -2.24, 11.31], [-11.62, -0.0, 12.74], [-0.0, 0.0, 15.03], [-11.62, -2.24, 16.08], [-11.62, -0.0, 19.4], [-11.62, -2.24, 20.45], [-11.62, -2.24, 22.74], [0.0, 0.0, 24.17], [-13.56, -1.12, 25.62], [-13.55, -1.11, 27.89], [-0.01, 0.0, 28.94], [-13.56, 1.1, 6.53], [-1.93, 5.58, 7.59], [-1.94, 5.59, 9.88], [0.0, 4.47, 11.31], [-0.0, 6.71, 12.74], [-1.94, 3.36, 15.03], [-13.56, 1.12, 16.08], [-0.0, 6.71, 19.4], [0.0, 4.47, 20.45], [-13.56, 1.12, 22.74], [-1.94, 3.36, 24.17], [-1.94, 5.59, 25.61], [-1.94, 5.6, 27.89], [-1.93, 3.36, 28.94], [-1.29, 5.18, 44.67], [-3.85, 5.38, 43.64], [-2.13, 0.79, 43.64], [-2.99, 3.08, 42.54], [-2.99, -0.27, 41.3], [-2.14, 4.13, 40.15], [-0.45, 6.23, 40.15], [-1.29, 1.83, 39.01], [-1.29, 5.18, 37.78], [-3.84, 5.39, 36.64], [-2.14, 0.78, 36.64], [-2.99, 3.08, 35.5], [-2.99, -0.27, 34.25], [-2.12, 4.15, 33.16], [-0.47, 6.22, 33.17], [-1.3, 1.82, 32.14], [-8.07, 3.5, 44.67], [-10.63, 3.7, 43.64], [-8.91, -0.89, 43.64], [-9.77, 1.41, 42.54], [-9.77, -1.95, 41.3], [-8.92, 2.46, 40.15], [-7.23, 4.55, 40.15], [-8.07, 0.15, 39.01], [-8.07, 3.5, 37.78], [-10.62, 3.71, 36.63], [-8.93, -0.9, 36.63], [-9.77, 1.41, 35.49], [-9.78, -1.95, 34.24], [-8.92, 2.47, 33.14], [-7.23, 4.53, 33.15], [-8.07, 0.14, 32.2], [-4.68, 0.99, 44.67], [-7.24, 1.19, 43.64], [-5.52, 3.3, 43.64], [-6.38, -1.11, 42.54], [-6.38, 2.25, 41.3], [-5.53, -0.06, 40.15], [-3.84, 2.03, 40.15], [-4.68, 4.34, 39.01], [-4.68, 0.99, 37.78], [-7.23, 1.2, 36.63], [-5.53, 3.29, 36.64], [-6.37, -1.11, 35.5], [-6.37, 2.25, 34.24], [-5.51, -0.05, 33.14], [-3.84, 2.03, 33.15], [-4.68, 4.34, 32.15], [-11.46, -0.69, 44.67], [-0.46, 2.86, 43.64], [-12.3, 1.63, 43.64], [-13.16, -2.79, 42.54], [-13.16, 0.57, 41.3], [-12.31, -1.74, 40.15], [-10.62, 0.36, 40.15], [-11.46, 2.67, 39.01], [-11.46, -0.69, 37.78], [-0.45, 2.87, 36.63], [-12.31, 1.62, 36.63], [-13.15, -2.78, 35.5], [-13.15, 0.57, 34.25], [-12.3, -1.73, 33.14], [-10.64, 0.35, 33.13], [-11.47, 2.67, 32.12]], "relaxed_positions_A": [[-9.68, 1.1, 6.53], [-11.62, 2.22, 7.59], [-11.62, 2.24, 9.88], [-9.69, 1.12, 11.31], [-9.69, 3.36, 12.74], [-11.62, 0.0, 15.03], [-9.69, 1.12, 16.08], [-9.69, 3.36, 19.4], [-9.69, 1.12, 20.45], [-9.69, 1.12, 22.74], [-11.62, 0.0, 24.17], [-11.62, 2.23, 25.61], [-11.63, 2.23, 27.9], [-11.63, -0.0, 28.98], [-5.81, 1.1, 6.53], [-7.75, 2.22, 7.59], [-7.75, 2.24, 9.88], [-5.81, 1.12, 11.31], [-5.81, 3.36, 12.74], [-7.75, 0.0, 15.03], [-5.81, 1.12, 16.08], [-5.81, 3.36, 19.4], [-5.81, 1.12, 20.45], [-5.81, 1.12, 22.74], [-7.75, 0.0, 24.17], [-7.75, 2.24, 25.59], [-7.76, 2.26, 27.87], [-7.75, 0.01, 28.9], [-7.74, 4.46, 6.53], [-9.68, -1.13, 7.59], [-9.68, -1.12, 9.88], [-7.75, 4.47, 11.31], [-7.75, 0.0, 12.74], [-9.69, 3.36, 15.03], [-7.75, 4.47, 16.08], [-7.75, 0.0, 19.4], [-7.75, 4.47, 20.45], [-7.75, 4.47, 22.74], [-9.69, 3.36, 24.17], [-9.69, -1.12, 25.6], [-9.72, -1.12, 27.89], [-9.68, 3.36, 28.95], [-1.93, 1.1, 6.53], [-3.87, 2.22, 7.59], [-3.87, 2.24, 9.88], [-1.94, 1.12, 11.31], [-1.94, 3.36, 12.74], [-3.87, 0.0, 15.03], [-1.94, 1.12, 16.08], [-1.94, 3.36, 19.4], [-1.94, 1.12, 20.45], [-1.94, 1.12, 22.74], [-3.87, 0.0, 24.17], [-3.88, 2.24, 25.61], [-3.87, 2.24, 27.89], [-3.87, 0.01, 28.98], [-3.87, 4.46, 6.53], [-5.81, -1.13, 7.59], [-5.81, -1.12, 9.88], [-3.87, 4.47, 11.31], [-3.87, 0.0, 12.74], [-5.81, 3.36, 15.03], [-3.87, 4.47, 16.08], [-3.87, 0.0, 19.4], [-3.87, 4.47, 20.45], [-3.87, 4.47, 22.74], [-5.81, 3.36, 24.17], [-5.81, -1.12, 25.61], [-5.78, -1.12, 27.89], [-5.82, 3.35, 28.94], [-11.62, -2.25, 6.53], [-13.56, -1.13, 7.59], [-13.56, -1.12, 9.88], [-11.62, -2.24, 11.31], [-11.62, 0.0, 12.74], [0.0, 0.0, 15.03], [-11.62, -2.24, 16.08], [-11.62, 0.0, 19.4], [-11.62, -2.24, 20.45], [-11.62, -2.24, 22.74], [0.0, 0.0, 24.17], [-13.56, -1.12, 25.61], [-13.56, -1.11, 27.9], [-0.0, 0.0, 28.94], [-13.56, 1.1, 6.53], [-1.93, 5.58, 7.59], [-1.94, 5.59, 9.88], [0.0, 4.47, 11.31], [0.0, 6.71, 12.74], [-1.94, 3.36, 15.03], [-13.56, 1.12, 16.08], [0.0, 6.71, 19.4], [0.0, 4.47, 20.45], [-13.56, 1.12, 22.74], [-1.94, 3.36, 24.17], [-1.94, 5.6, 25.6], [-1.95, 5.61, 27.89], [-1.94, 3.37, 28.94], [-1.29, 5.18, 44.66], [-3.85, 5.37, 43.63], [-2.12, 0.78, 43.63], [-2.99, 3.08, 42.53], [-2.98, -0.28, 41.29], [-2.14, 4.13, 40.14], [-0.44, 6.22, 40.14], [-1.29, 1.82, 39.0], [-1.29, 5.18, 37.77], [-3.83, 5.39, 36.62], [-2.14, 0.77, 36.62], [-2.99, 3.07, 35.51], [-2.99, -0.28, 34.22], [-2.11, 4.12, 33.2], [-0.46, 6.22, 33.21], [-1.29, 1.81, 32.14], [-8.07, 3.5, 44.66], [-10.63, 3.7, 43.63], [-8.9, -0.9, 43.63], [-9.77, 1.4, 42.53], [-9.76, -1.95, 41.29], [-8.92, 2.45, 40.14], [-7.22, 4.54, 40.14], [-8.07, 0.14, 39.0], [-8.07, 3.5, 37.77], [-10.61, 3.71, 36.62], [-8.92, -0.91, 36.61], [-9.77, 1.4, 35.5], [-9.77, -1.96, 34.21], [-8.91, 2.46, 33.17], [-7.22, 4.53, 33.17], [-8.07, 0.14, 32.22], [-4.68, 0.98, 44.66], [-7.24, 1.18, 43.63], [-5.51, 3.3, 43.63], [-6.38, -1.12, 42.53], [-6.37, 2.24, 41.29], [-5.53, -0.07, 40.14], [-3.83, 2.03, 40.14], [-4.68, 4.34, 39.0], [-4.68, 0.98, 37.77], [-7.23, 1.2, 36.61], [-5.53, 3.28, 36.62], [-6.37, -1.12, 35.51], [-6.36, 2.25, 34.21], [-5.51, -0.06, 33.17], [-3.84, 2.03, 33.18], [-4.65, 4.35, 32.15], [-11.46, -0.7, 44.66], [-0.46, 2.86, 43.63], [-12.29, 1.62, 43.63], [-13.16, -2.79, 42.53], [-13.15, 0.56, 41.29], [-12.31, -1.74, 40.14], [-10.61, 0.35, 40.14], [-11.46, 2.66, 39.0], [-11.46, -0.7, 37.77], [-0.44, 2.87, 36.62], [-12.31, 1.61, 36.62], [-13.15, -2.79, 35.51], [-13.14, 0.56, 34.22], [-12.29, -1.75, 33.18], [-10.63, 0.35, 33.17], [-11.48, 2.65, 32.12]], "largest_force_eV_per_A": 0.013}, "run_times": ["structure search with the learned potential PET-MAD and D3 (162 atoms): 215 s on 16 vCPUs (Intel Xeon).", "r²SCAN+rVV10 potentials and edges of a bulk crystal in our DFT code (7 atoms): 10 s on 16 vCPUs (AMD EPYC).", "HSE06 band edges of a bulk crystal in our DFT code (7 atoms): 10 s on 16 vCPUs (AMD EPYC).", "r²SCAN+rVV10 relaxation of a slab in our DFT code, 3 runs (64 to 162 atoms): 160 to 1,210 s each on 16 vCPUs (AMD EPYC, Intel Xeon).", "r²SCAN+rVV10 single point of a slab in our DFT code (162 atoms): 449 s on 60 vCPUs (Intel Xeon).", "r²SCAN+rVV10 single point of a slab in our DFT code, 2 runs (64 to 98 atoms): 218 to 286 s each on 16 vCPUs (Intel Xeon)."]}